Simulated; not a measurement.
{"reaction": "Hf(MeCp)2(CH3)2 + Si(OH)2(OSiH3)2 → Hf(OSi(OH)(OSiH3)2)(MeCp)(CH3)2 + MeCpH", "site": "Si(OH)2(OSiH3)2 stands for a geminal silanol. The surface is silica.", "what": "Exchange. It breaks Hf–C and H–O, and makes Hf–O and H–C.", "abbreviations": {"MeCpH": "1-methylcyclopentadiene, C6H8", "MeCp": "methylcyclopentadienyl, C6H7"}, "about": "In area-selective deposition, unwanted growth often starts at a few sites or flaws of the surface that should stay bare. This is one first reaction at such a site, of a precursor, a fragment of one, an inhibitor, a co-reactant or a by-product. The second reactant is a small molecule that stands for one site of a surface, and its other groups only cap the bonds that would go on into the solid. It's free in the gas, so it lacks the solid's stiffness, crowding and neighbouring sites, and a cap that bends round and binds can set a value or a trend. Each molecule is taken as a monomer, though some dimerise, as many of Al's do. The entropies and rates are those of two free molecules, so they don't give a chance of sticking to a surface. The reaction was listed by rule, so the same pair may react faster in another way, and its molecules may never have been made. A complex may be held by a cap, and needn't be the lowest. Formulas show which atoms were joined at the start, and no multiple bonds.", "method": {"program": "PySCF 2.15.1, in Gaussian basis sets with density fitting. Elements beyond Kr have scalar-relativistic core potentials, and lighter ones no relativity.", "search": "The learned potential OrbMol-v2 searched each molecule's shapes, conformers and spins. It sought the path from random guesses with the bonds half made, and by drawing the free molecules together, and followed each saddle down on both sides. Isomers of one complex are taken to interconvert freely.", "structures": "The lowest few forms of each molecule and the lowest path's saddles were relaxed in ωB97X-D3(BJ), in def2-TZVP with def2-SVP on C and H. So were that path's intermediates, and the reactants' complex and the deepest one where the potential binds them by over 34 kJ/mol, in one whole spin. That functional also gave the harmonic vibrations (by finite differences), the dipoles, the Mayer bond orders and the Hirshfeld charges, whose free atoms are spherical, spin-restricted Hartree–Fock ones.", "energies": "Single points on those structures in def2-TZVPD, with no counterpoise correction. ωB97M-V is the main method, and each molecule has the spin that is lowest in it. Open shells are unrestricted, and so is a singlet saddle, pair's complex or molecule with a partly filled d shell, where ωB97X-D3(BJ) finds that lower. Those states were tested for stability only in that functional, from which the others start. The d⁰ molecules of Cr, Ru and Os were tested too, unless a doubt says otherwise, but are taken as open shells only where all four functionals prefer that by 8 kJ/mol or more, since exact exchange favours it. Other singlet molecules are restricted and untested. r²SCAN has no exact exchange, and usually puts barriers too low. Spin–orbit coupling is left out, but for the levels of free O, OH and halogen atoms, which are from separate first-order PBE0 runs in our DFT code.", "thermal_terms": "Ideal gases at 1 bar, of rigid rotors with unscaled harmonic vibrations, each in one conformer. The entropy of modes under about 100 cm⁻¹ is damped by Grimme's formula. All the methods share these terms.", "rates": "Transition-state theory from the free reactants over each saddle, with Eckart's tunnelling. That is in series with their meeting, as hard spheres 5 Å across, and with the products' parting, by detailed balance with such a meeting (or for a single product, with its falling apart at kT/h). They're forward rates, in the limit of high pressure, with any complex in a steady state. An error of 10 kJ/mol changes one eightfold at 300 °C. The shared entropies' error can be tenfold too, and isn't in the spread."}, "known_errors": ["Against measurements on small molecules, ωB97M-V missed three of our five marks. Its reaction enthalpies are off by 7 kJ/mol on average (8%) in 27 cases with no transition metal, which passed, and by 20 (24%) in 14 with one, which missed. Its 16 rates of abstraction are off threefold on average, which passed. Its 12 other rates are off twentyfold, and their changes between like cases by 106%, which missed. The worst are its only two of transition metals: Ti(NMe2)4 with NH3 is ten million times too slow, for no known reason, and Fe(CO)4 with H2, which changes spin, 20,000 times too fast. Its 20 activation energies are off by 7 kJ/mol (42%), which missed. In that order CCSD(T), which lacks that Ti case, is off by 6%, 16%, elevenfold, eightfold and 21%. Four more cases have no calculated rate. Nearly all the rates are of silanes and germanes, and none is of Mo, W, Ru, Rh or Ir, nor of an exchange between centres, a silylation, an addition to an oxo or a transfer of O.", "In 47 random cases with a rate, most of them small, a separate search from other random starts gave one over ten times higher in 1 (2%), by 300,000 times, and over ten times lower in 2.", "DFT refines only the potential's lowest saddle for a stage, unless that fails. ", "No site's model was checked against a measurement on a surface. So a small difference between two sites may be chance."], "molecules": {"Hf(MeCp)2(CH3)2": {"spin": "singlet", "reacting_bonds": ["Hf–C 2.49 Å, order 0.36; summed over that group's 5 donor atoms, 1.62"], "charges_e": ["Hf +0.53"], "dipole_D": 1.94, "symmetry_number": 2}, "Si(OH)2(OSiH3)2": {"spin": "singlet", "reacting_bonds": ["H–O 0.96 Å, order 0.93"], "dipole_D": 1.16, "symmetry_number": 1}, "Hf(OSi(OH)(OSiH3)2)(MeCp)(CH3)2": {"spin": "singlet", "reacting_bonds": ["Hf–O 1.96 Å, order 0.89"], "charges_e": ["Hf +0.69"], "dipole_D": 1.81, "symmetry_number": 1}, "MeCpH": {"spin": "singlet", "reacting_bonds": ["H–C 1.11 Å, order 0.92"], "dipole_D": 0.74, "symmetry_number": 1}}, "reaction_enthalpy_at_298_K_kJ_mol": {"ωB97M-V": -16.3, "PW6B95-D3(BJ)": -11.2, "PBE0-D3(BJ)": -19.4, "r²SCAN-D4": -24.0, "range": "12.8 kJ/mol, 72% of their mean size", "signs": "agree"}, "of_which_zero_point_kJ_mol": -8.2, "reaction_entropy_at_298_K_J_mol_K": 26.6, "ωB97M-V_reaction_free_energy_at_1_bar_kJ_mol": {"100 °C": -25.2, "200 °C": -26.1, "300 °C": -26.8, "400 °C": -27.2}, "paths": [{"whole_spin": "singlet", "tries": 224, "path": "The lowest found. A lower one may exist.", "stages": [{"saddle_between": "the reactants' complex and the products' complex, by descents on the potential, whose saddle is like this one", "imaginary_mode_cm-1": "1187i", "enthalpy_over_the_free_reactants_at_298_K_kJ_mol": {"ωB97M-V": 49.0, "PW6B95-D3(BJ)": 51.9, "PBE0-D3(BJ)": 40.3, "r²SCAN-D4": 31.3, "range": "20.6 kJ/mol, 48% of their mean size", "signs": "agree"}, "of_which_zero_point_kJ_mol": -11.3, "entropy_at_298_K_J_mol_K": -205.4, "parting": ["Hf–C 2.60 Å, order 0.40; summed over that group's 5 donor atoms, 0.76", "H–O 1.24 Å, order 0.35"], "forming": ["Hf–O 2.14 Å, order 0.50", "H–C 1.38 Å, order 0.49"], "charge_on_the_first_reactants_atoms_e": 0.08, "structure_Å": "Hf 0.00 0.00 0.00; C -0.12 -2.26 0.15; H -0.94 -2.74 -0.39; H 0.82 -2.70 -0.23; H -0.19 -2.57 1.21; C 1.96 -0.18 1.11; H 2.68 -0.66 0.41; H 2.42 0.74 1.52; H 1.84 -0.87 1.95; C -3.15 -1.30 1.07; H -3.42 -1.47 0.02; H -2.69 -2.22 1.46; H -4.08 -1.11 1.63; C -2.22 -0.13 1.21; C -1.21 0.04 2.19; H -0.93 -0.71 2.94; C -0.61 1.31 2.02; H 0.21 1.72 2.62; C -1.24 1.94 0.92; H -0.98 2.92 0.52; C -2.22 1.05 0.42; H -2.88 1.24 -0.43; C 2.34 -0.32 -3.99; H 3.05 0.30 -3.41; H 2.68 -1.36 -3.92; H 2.42 0.00 -5.04; C 0.94 -0.16 -3.47; C 0.23 -1.07 -2.71; H 0.56 -2.08 -2.45; C -1.04 -0.48 -2.34; H -1.86 -0.99 -1.85; C -1.11 0.79 -2.93; H -1.94 1.49 -2.86; C 0.15 1.05 -3.56; H 0.35 1.88 -4.24; O 3.67 1.89 -0.74; H 3.75 1.11 -0.18; Si 2.18 2.58 -0.81; O 1.00 1.51 -1.14; H 0.66 1.43 -2.33; O 1.80 3.32 0.58; Si 2.58 3.92 1.89; H 1.56 4.20 2.94; H 3.56 2.93 2.41; H 3.29 5.18 1.55; O 2.25 3.67 -2.00; Si 3.26 4.00 -3.25; H 4.57 4.49 -2.75; H 2.62 5.06 -4.08; H 3.47 2.79 -4.09"}], "lowest_complexes_found": [{"what": "the products' complex", "enthalpy_over_the_free_reactants_at_298_K_kJ_mol": {"ωB97M-V": -52.2, "PW6B95-D3(BJ)": -51.0, "PBE0-D3(BJ)": -55.5, "r²SCAN-D4": -58.9, "range": "7.9 kJ/mol, 15% of their mean size", "signs": "agree"}, "entropy_at_298_K_J_mol_K": -162.5, "parting": ["Hf–C 4.12 Å, order 0.03", "H–O 2.75 Å, order 0.00"], "forming": ["Hf–O 1.96 Å, order 0.92", "H–C 1.10 Å, order 0.89"], "charge_on_the_first_reactants_atoms_e": 0.3}, {"what": "the reactants' complex", "enthalpy_over_the_free_reactants_at_298_K_kJ_mol": {"ωB97M-V": -32.5, "PW6B95-D3(BJ)": -35.8, "PBE0-D3(BJ)": -34.1, "r²SCAN-D4": -29.1, "range": "6.7 kJ/mol, 20% of their mean size", "signs": "agree"}, "entropy_at_298_K_J_mol_K": -193.0, "parting": ["Hf–C 2.48 Å, order 0.38; summed over that group's 5 donor atoms, 1.73", "H–O 0.97 Å, order 0.89"], "forming": ["Hf–O 4.05 Å, order 0.00", "H–C 3.03 Å, order 0.00"], "charge_on_the_first_reactants_atoms_e": 0.06}]}], "rates": {"°C": [100, 200, 300, 400], "log10_rate_constant_cm3_per_molecule_and_s": {"ωB97M-V": [-23.7, -22.5, -21.6, -21.0], "PW6B95-D3(BJ)": [-24.2, -22.8, -21.9, -21.2], "PBE0-D3(BJ)": [-22.5, -21.5, -20.8, -20.3], "r²SCAN-D4": [-21.3, -20.5, -20.0, -19.6], "range": [2.9, 2.3, 1.9, 1.6]}, "ωB97M-V_log10_chance_per_collision": [-14.1, -12.8, -12.0, -11.4], "ωB97M-V_limited_at_300_°C_by": "a saddle", "ωB97M-V_tunnelling_factor_at_the_highest_saddle": [2.7, 1.8, 1.5, 1.3]}, "doubts": ["Some of these results are doubtful; see the notes after them."], "notes_on_the_results": {"doubts": ["On the potential the singlet saddle's descent towards the reactants stops in a strained form, about 37 kJ/mol over them. The way between the two wasn't sought, so the barrier may be higher."]}, "run_times": ["search over shapes, conformers and spins, with the learned potential OrbMol-v2, 2 runs (35 to 36 atoms): 211 to 327 s each on 16 vCPUs (AMD EPYC, Intel Xeon).", "ωB97X-D3(BJ) relaxations and vibrations, and single points in four functionals, in PySCF (35 atoms): 4,568 s on 16 vCPUs (AMD EPYC).", "search over shapes, conformers and spins, with the learned potential OrbMol-v2, 2 runs (14 to 15 atoms): 27 to 82 s each on 4 vCPUs (AMD EPYC).", "ωB97X-D3(BJ) relaxations and vibrations, and single points in four functionals, in PySCF (15 atoms): 1,181 s on 8 vCPUs (AMD EPYC).", "ωB97X-D3(BJ) relaxations and vibrations, and single points in four functionals, in PySCF (36 atoms): 7,852 s on 32 vCPUs (AMD EPYC).", "ωB97X-D3(BJ) relaxations and vibrations, and single points in four functionals, in PySCF (14 atoms): 354 s on 4 vCPUs (AMD EPYC).", "search for a reaction's path, with the learned potential OrbMol-v2 (50 atoms): 2,290 s on 16 vCPUs (Intel Xeon).", "ωB97X-D3(BJ) saddle search and vibrations, and single points in four functionals, in PySCF (50 atoms): 31,975 s on 32 vCPUs (Intel Xeon).", "ωB97X-D3(BJ) relaxation of a complex, its vibrations, and single points in four functionals, in PySCF, 2 runs (50 atoms): 34,899 to 35,340 s each on 32 vCPUs (Intel Xeon).", "search for a reaction's path, with the learned potential OrbMol-v2 (50 atoms): 2,947 s on 32 vCPUs (AMD EPYC)."]}